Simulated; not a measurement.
{"material": "P4/nmm BaZrN₂(001) on Pnma PrScO₃(101)", "family": "junctions of semiconductors and insulators", "design": {"substrate": "PrScO3", "film": "BaZrN2", "fit": 1}, "method": "One abrupt interface between two stoichiometric slabs in vacuum, at 0 K, with the film strained to the substrate. Indices are on the axes of each space group's standard setting. Each crystal was relaxed beforehand in r²SCAN+rVV10 in VASP. The learned potential PET-MAD ranked its faces and endings, and with D3 chose the arrangement, and but for magnetic metals and some other magnets set the film's thinning and inner displacements and each slab's far face, which DFT holds as they are. r²SCAN+rVV10 in our DFT code (PAW, 480 eV, dipole correction) relaxed up to 6 Å on each side of the interface, and the same atoms of each slab alone, for up to three pairs of endings. The values are those of the pair with the highest work of separation less the cost of its two cuts, which is the potential's less what the bare slabs gain in DFT. Band edges are those of the unstrained bulk crystals in HSE06, plus any spin–orbit shift from r²SCAN in VASP, lined up by the atoms' potentials in each slab's middle, and followed to the interface along any field there.", "check_against_measurements": {"summary": "The valence offsets were compared with published measurements on 103 pairs, whatever face was measured, and the conduction offsets on 40, many of them derived from measured gaps. They were 0.91 and 0.93 eV off (root mean square). Half of the valence offsets were within 0.38 eV, but 19 missed by over 1 eV, and the worst by 3.9 eV. Sorted afterwards, those with a face that is said to be made neutral by a partly filled plane, or with a warning of a field, did no better than predicting no change, and those with a gap of over 6 eV were about 1.2 eV off. The work and the dipole are unchecked. About a fifth of the library was added after this comparison: most of its magnets, ordered alloys and semimetals, every crystal of over 24 atoms, and those with Pr, Nd or a noble gas.", "properties": {"valence offset": {"bar": "missed, with a mean error in a change of 0.92 eV, against a bar of 0.35 and 1.76 for predicting no change", "least_change_taken_as_resolved": "0.95 eV"}, "conduction offset": {"bar": "missed, with a mean error in a change of 0.70 eV, against a bar of 0.35 and 1.42 for predicting no change", "least_change_taken_as_resolved": "0.95 eV"}}}, "warnings": ["The 4f electrons of Pr are held in the core, as for a trivalent atom, by pslibrary's PAW files with an added f projector that was set by agreement with VASP.", "In real PrScO₃, 4f levels can lie inside this gap, which may then be narrower by over 1 eV, with a higher valence edge, and neither code has them.", "Nothing tests how far the two crystals would react in time, or whether this interface could be grown. Other faces, endings or oxygen contents can give very different values."], "caution": "Some of these results are doubtful; see the notes after them.", "substrate": {"formula": "PrScO3", "space_group": "Pnma", "lattice_lengths_A": [5.805, 8.038, 5.608], "face": "(101)", "cells_in_the_ending": 1, "outer_planes_before_relaxing": "O₃, Sc₄O at 0.5 Å, O₃ at 0.9 Å, Pr₂O₄ at 2.3 Å (the cut goes through a plane of O₄, and leaves it partly filled, with O₃)", "on_the_relaxed_bare_face": "each element's outermost atom lies at a depth of 0.0 Å for O, 0.2 Å for Sc and 1.9 Å for Pr", "hse06_gap_eV": 6.07, "r2scan_rvv10_gap_without_spin_orbit_coupling_eV": 4.87, "spin_orbit_coupling_included": true, "bare_ionisation_energy_eV": 5.91, "bare_electron_affinity_eV": -0.16}, "film": {"formula": "BaZrN2", "space_group": "P4/nmm", "lattice_lengths_A": [4.163, 4.163, 8.362], "face": "(001)", "cells_in_the_ending": 1, "outer_planes_before_relaxing": "BaN, Zr at 2.2 Å, N₂ at 2.9 Å", "on_the_relaxed_bare_face": "each element's outermost atom lies at a depth of 0.0 Å for Ba, 0.4 Å for N and 2.4 Å for Zr", "note": "The lattice lengths are the unstrained crystal's, and the bare levels the strained film's.", "hse06_gap_eV": 1.98, "r2scan_rvv10_gap_without_spin_orbit_coupling_eV": 1.43, "spin_orbit_coupling_included": true, "bare_ionisation_energy_eV": 2.24, "bare_electron_affinity_eV": 0.26}, "fit": "4 cells of BaZrN₂(001) on 1 of PrScO₃(101), with [010] along [010], in 64.9 Å² and 196 atoms; the film is strained by −3.0% and −3.5% in the plane and +4.1% along its normal", "values": {"valence_offset_eV": 2.0, "conduction_offset_eV": -2.08, "work_of_separation_J_per_m2": 2.34, "shortest_distance_across_A": 2.2, "interface_dipole_eV": -1.67, "alignment": "straddling (type I), with the lower conduction edge in BaZrN₂ and the higher valence edge in BaZrN₂"}, "standard_errors": {}, "definitions": {"valence_offset_eV": "The film's valence edge less the substrate's.", "conduction_offset_eV": "The film's conduction edge less the substrate's.", "work_of_separation_J_per_m2": "The energy to part the interface into two relaxed slabs, with the film still strained.", "shortest_distance_across_A": "The shortest distance between an atom of the substrate and one of the film.", "interface_dipole_eV": "How far joining raises the film's levels against the substrate's, from where a common vacuum level puts them."}, "search": ["the learned potential PET-MAD, with D3's dispersion, relaxed 30 placings of 3 pairs of endings, and has a work of separation of 2.35 J/m² for this one", "PrScO₃ ends, before relaxing and in one cell of its face, in O₃, Sc₄O at 0.5 Å, O₃ at 0.9 Å, Pr₂O₄ at 2.3 Å (the cut goes through a plane of O₄, and leaves it partly filled, with O₃)", "BaZrN₂ ends, before relaxing and in one cell of its face, in BaN, Zr at 2.2 Å, N₂ at 2.9 Å", "the potential has no spin, and was given La in place of Pr"], "other_endings": ["in the same DFT with PrScO₃ ending in O, Pr₂O₄ at 1.4 Å, Pr₂ at 1.7 Å, O₄ at 3.1 Å (the cut goes through a plane of O₄, and leaves it partly filled, with O), which ranks 0.66 J/m² behind: valence offset +1.96 eV, conduction offset −2.12 eV, dipole −2.05 eV and work of separation 1.67 J/m², with a bare ionisation energy of 6.25 eV for PrScO₃ and Ba–O nearest across (its joined cell's furthest atom, of O, moved 0.62 Å; less sure, for states deep in a bare slab's gap)", "in the same DFT with PrScO₃ ending in Pr₂O₂, O₄ at 1.6 Å, Sc₄O at 2.1 Å, O₃ at 2.5 Å (the cut goes through a plane of Pr₄O₄, and leaves it partly filled, with Pr₂O₂), which ranks 1.22 J/m² behind: valence offset +2.15 eV, conduction offset −1.93 eV, dipole −1.34 eV and work of separation 1.13 J/m², with a bare ionisation energy of 5.74 eV for PrScO₃ and Ba–O nearest across (its joined cell's furthest atom, of O, moved 0.46 Å; less sure, for states deep in a bare slab's gap)"], "bonding": "shortest distance across 2.20 Å (N–Sc, the film's atom first); contacts within 1.17 times their covalent radii and 0.7 Å of both atoms' shortest: N–Sc 6.2 per nm² at 2.20–2.27 Å, Ba–O 17.0 per nm² at 2.52–3.25 Å", "structure": {"cell_A": [[8.038, 0.0, 0.0], [0.0, 8.071, 0.0], [0.0, 0.0, 60.48]], "symbols": "O Pr Pr O O O O Pr Pr O O O O Sc Sc Sc Sc O O O O Pr Pr O O O O Pr Pr O O O O Sc Sc Sc Sc O O O O Pr Pr O O O O Pr Pr O O O O Sc Sc Sc Sc O O O O Pr Pr O O O O Pr Pr O O O O Sc Sc Sc Sc O O O O Pr Pr O O O O Pr Pr O O O O Sc Sc Sc Sc O O O Ba N Zr N N Zr N Ba Ba N Zr N N Zr N Ba Ba N Zr N N Zr N Ba Ba N Zr N N Zr N Ba Ba N Zr N N Zr N Ba Ba N Zr N N Zr N Ba Ba N Zr N N Zr N Ba Ba N Zr N N Zr N Ba Ba N Zr N N Zr N Ba Ba N Zr N N Zr N Ba Ba N Zr N N Zr N Ba Ba N Zr N N Zr N Ba", "substrate_atoms": 100, "positions_from_the_learned_potential_A": [[2.01, 2.83, 7.71], [2.01, 4.88, 8.53], [2.01, 0.9, 8.73], [4.58, 3.85, 8.99], [7.47, 3.85, 8.99], [3.65, 6.98, 8.84], [0.37, 6.97, 8.84], [6.03, 1.95, 9.16], [6.03, 5.67, 9.15], [6.03, 7.88, 10.32], [3.65, 1.5, 10.43], [0.38, 1.5, 10.43], [2.01, 4.11, 10.69], [8.03, 7.53, 10.82], [0.01, 3.55, 10.95], [4.01, 3.55, 10.95], [4.03, 7.53, 10.82], [6.03, 2.92, 11.23], [4.5, 5.55, 11.32], [7.57, 5.55, 11.33], [2.01, 7.37, 11.41], [2.01, 1.38, 12.69], [2.01, 5.43, 12.8], [4.42, 7.98, 12.93], [7.64, 7.98, 12.93], [3.59, 3.18, 12.96], [0.43, 3.17, 12.96], [6.03, 5.84, 13.1], [6.03, 1.66, 13.21], [6.03, 3.87, 14.41], [3.58, 5.63, 14.57], [0.44, 5.63, 14.57], [2.01, 0.14, 14.7], [0.0, 3.62, 14.97], [0.0, 7.66, 14.97], [4.02, 7.66, 14.97], [4.02, 3.62, 14.97], [6.03, 7.1, 15.24], [4.46, 1.61, 15.37], [7.6, 1.61, 15.37], [2.01, 3.37, 15.54], [2.01, 5.54, 16.72], [2.01, 1.39, 16.83], [4.46, 4.09, 16.99], [7.6, 4.09, 16.99], [3.58, 7.32, 16.99], [0.44, 7.32, 16.99], [6.03, 1.95, 17.15], [6.03, 5.88, 17.26], [6.03, 8.05, 18.44], [3.58, 1.73, 18.61], [0.44, 1.73, 18.61], [2.01, 4.32, 18.73], [0.0, 7.79, 19.01], [0.0, 3.76, 19.01], [4.02, 3.76, 19.01], [4.02, 7.79, 19.01], [6.03, 3.2, 19.28], [4.46, 5.79, 19.41], [7.6, 5.79, 19.41], [2.01, 7.54, 19.57], [2.01, 1.64, 20.75], [2.01, 5.57, 20.86], [4.46, 0.19, 21.02], [7.6, 0.19, 21.02], [3.58, 3.43, 21.03], [0.44, 3.43, 21.03], [6.03, 6.12, 21.18], [6.03, 1.98, 21.3], [6.03, 4.18, 22.55], [3.59, 5.91, 22.71], [0.43, 5.91, 22.71], [2.01, 0.42, 22.78], [0.02, 3.88, 23.02], [0.02, 7.94, 23.06], [4.0, 7.94, 23.06], [4.0, 3.88, 23.02], [6.03, 7.41, 23.37], [4.46, 1.88, 23.38], [7.6, 1.88, 23.38], [2.01, 3.66, 23.55], [2.01, 5.79, 24.84], [2.01, 1.74, 24.97], [4.41, 4.18, 25.02], [7.65, 4.18, 25.02], [3.48, 7.72, 25.12], [0.53, 7.72, 25.11], [6.03, 2.17, 25.14], [6.03, 5.92, 25.23], [6.03, 0.28, 26.72], [3.58, 1.9, 26.83], [0.43, 1.9, 26.83], [2.01, 4.38, 26.8], [7.92, 8.0, 27.1], [0.01, 3.96, 27.12], [4.0, 3.96, 27.12], [4.13, 8.0, 27.1], [6.03, 3.55, 27.16], [4.37, 5.99, 27.12], [7.69, 5.99, 27.12], [0.01, 7.98, 52.77], [6.03, 5.96, 52.31], [6.03, 5.97, 50.31], [6.03, 7.98, 49.52], [0.0, 5.96, 49.5], [0.0, 7.99, 48.74], [0.0, 7.99, 46.73], [6.03, 5.97, 46.46], [0.0, 7.99, 43.89], [6.03, 5.97, 43.62], [6.03, 5.97, 41.61], [6.03, 7.98, 40.83], [0.0, 5.97, 40.81], [0.0, 7.99, 40.03], [0.0, 7.99, 38.02], [6.03, 5.97, 37.76], [0.0, 7.99, 35.18], [6.03, 5.97, 34.92], [6.03, 5.98, 32.9], [6.03, 7.98, 32.07], [0.0, 5.98, 32.11], [0.02, 7.99, 31.31], [0.07, 8.02, 29.3], [6.03, 5.89, 29.12], [4.03, 7.98, 52.77], [2.01, 5.96, 52.31], [2.01, 5.97, 50.31], [2.01, 7.98, 49.52], [4.02, 5.96, 49.5], [4.02, 7.99, 48.74], [4.02, 7.99, 46.73], [2.01, 5.97, 46.46], [4.02, 7.99, 43.89], [2.01, 5.97, 43.62], [2.01, 5.97, 41.61], [2.01, 7.98, 40.83], [4.02, 5.97, 40.81], [4.02, 7.99, 40.03], [4.02, 7.99, 38.02], [2.01, 5.97, 37.76], [4.02, 7.99, 35.18], [2.01, 5.97, 34.92], [2.01, 5.98, 32.91], [2.01, 7.98, 32.12], [4.02, 5.98, 32.11], [4.0, 7.99, 31.3], [3.94, 8.02, 29.3], [2.01, 5.91, 29.0], [0.01, 3.95, 52.77], [6.03, 1.93, 52.31], [6.03, 1.93, 50.31], [6.03, 3.95, 49.52], [0.0, 1.93, 49.5], [0.0, 3.95, 48.74], [0.0, 3.95, 46.73], [6.03, 1.93, 46.46], [0.0, 3.95, 43.89], [6.03, 1.93, 43.62], [6.03, 1.93, 41.61], [6.03, 3.95, 40.83], [0.0, 1.93, 40.81], [0.0, 3.95, 40.03], [0.0, 3.95, 38.02], [6.03, 1.93, 37.76], [0.0, 3.95, 35.18], [6.03, 1.93, 34.92], [6.03, 1.92, 32.91], [6.03, 3.95, 32.13], [0.0, 1.91, 32.13], [0.02, 3.94, 31.37], [0.06, 3.93, 29.4], [6.03, 1.96, 29.12], [4.03, 3.95, 52.77], [2.01, 1.93, 52.31], [2.01, 1.93, 50.31], [2.01, 3.95, 49.52], [4.02, 1.93, 49.5], [4.02, 3.95, 48.74], [4.02, 3.95, 46.73], [2.01, 1.93, 46.46], [4.02, 3.95, 43.89], [2.01, 1.93, 43.62], [2.01, 1.93, 41.61], [2.01, 3.95, 40.83], [4.02, 1.93, 40.81], [4.02, 3.95, 40.03], [4.02, 3.95, 38.02], [2.01, 1.93, 37.76], [4.02, 3.95, 35.18], [2.01, 1.93, 34.92], [2.01, 1.92, 32.92], [2.01, 3.95, 32.21], [4.02, 1.91, 32.13], [4.0, 3.94, 31.37], [3.95, 3.93, 29.4], [2.01, 1.97, 29.02]], "relaxed_positions_A": [[2.01, 2.83, 7.71], [2.01, 4.88, 8.53], [2.01, 0.9, 8.73], [4.58, 3.85, 8.99], [7.47, 3.85, 8.99], [3.65, 6.98, 8.84], [0.37, 6.97, 8.84], [6.03, 1.95, 9.16], [6.03, 5.67, 9.15], [6.03, 7.88, 10.32], [3.65, 1.5, 10.43], [0.38, 1.5, 10.43], [2.01, 4.11, 10.69], [8.03, 7.53, 10.82], [0.01, 3.55, 10.95], [4.01, 3.55, 10.95], [4.03, 7.53, 10.82], [6.03, 2.92, 11.23], [4.5, 5.55, 11.32], [7.57, 5.55, 11.33], [2.01, 7.37, 11.41], [2.01, 1.38, 12.69], [2.01, 5.43, 12.8], [4.42, 7.98, 12.93], [7.64, 7.98, 12.93], [3.59, 3.18, 12.96], [0.43, 3.17, 12.96], [6.03, 5.84, 13.1], [6.03, 1.66, 13.21], [6.03, 3.87, 14.41], [3.58, 5.63, 14.57], [0.44, 5.63, 14.57], [2.01, 0.14, 14.7], [0.0, 3.62, 14.97], [0.0, 7.66, 14.97], [4.02, 7.66, 14.97], [4.02, 3.62, 14.97], [6.03, 7.1, 15.24], [4.46, 1.61, 15.37], [7.6, 1.61, 15.37], [2.01, 3.37, 15.54], [2.01, 5.54, 16.72], [2.01, 1.39, 16.83], [4.46, 4.09, 16.99], [7.6, 4.09, 16.99], [3.58, 7.32, 16.99], [0.44, 7.32, 16.99], [6.03, 1.95, 17.15], [6.03, 5.88, 17.26], [6.03, 8.05, 18.44], [3.58, 1.73, 18.61], [0.44, 1.73, 18.61], [2.01, 4.32, 18.73], [0.0, 7.79, 19.01], [0.0, 3.76, 19.01], [4.02, 3.76, 19.01], [4.02, 7.79, 19.01], [6.03, 3.2, 19.28], [4.46, 5.79, 19.41], [7.6, 5.79, 19.41], [2.01, 7.54, 19.57], [2.01, 1.64, 20.75], [2.01, 5.57, 20.86], [4.46, 0.19, 21.02], [7.6, 0.19, 21.02], [3.58, 3.43, 21.03], [0.44, 3.43, 21.03], [6.03, 6.12, 21.18], [6.03, 1.98, 21.3], [6.03, 4.17, 22.49], [3.57, 5.91, 22.68], [0.45, 5.91, 22.68], [2.01, 0.44, 22.76], [0.01, 3.88, 23.01], [0.02, 7.94, 23.06], [4.0, 7.94, 23.06], [4.01, 3.88, 23.01], [6.03, 7.39, 23.35], [4.47, 1.88, 23.38], [7.59, 1.88, 23.38], [2.01, 3.64, 23.55], [2.01, 5.76, 24.8], [2.01, 1.72, 24.94], [4.43, 4.23, 25.0], [7.63, 4.23, 25.0], [3.47, 7.69, 25.1], [0.55, 7.69, 25.1], [6.03, 2.23, 25.15], [6.03, 5.97, 25.26], [6.03, 0.29, 26.63], [3.62, 1.92, 26.75], [0.4, 1.92, 26.75], [2.01, 4.39, 26.76], [7.92, 8.03, 27.07], [0.02, 3.99, 27.09], [4.0, 3.99, 27.09], [4.14, 8.03, 27.07], [6.03, 3.6, 27.16], [4.37, 6.02, 27.11], [7.69, 6.02, 27.11], [0.01, 8.0, 52.76], [6.02, 5.97, 52.3], [6.03, 5.98, 50.3], [6.03, 8.0, 49.51], [0.0, 5.98, 49.49], [0.0, 8.0, 48.73], [0.0, 8.0, 46.72], [6.03, 5.98, 46.46], [0.0, 8.0, 43.88], [6.03, 5.98, 43.62], [6.03, 5.98, 41.6], [6.03, 8.0, 40.82], [0.0, 5.98, 40.81], [0.0, 8.0, 40.03], [0.0, 8.0, 38.01], [6.03, 5.98, 37.75], [0.0, 8.0, 35.17], [6.03, 5.98, 34.91], [6.03, 5.99, 32.89], [6.03, 8.0, 32.05], [0.0, 6.0, 32.1], [0.02, 8.01, 31.29], [0.07, 8.05, 29.26], [6.03, 5.9, 29.12], [4.02, 8.0, 52.76], [2.01, 5.97, 52.3], [2.01, 5.98, 50.3], [2.01, 8.0, 49.51], [4.02, 5.98, 49.49], [4.02, 8.0, 48.73], [4.02, 8.0, 46.72], [2.01, 5.98, 46.46], [4.02, 8.0, 43.88], [2.01, 5.98, 43.62], [2.01, 5.98, 41.6], [2.01, 8.0, 40.82], [4.02, 5.98, 40.81], [4.02, 8.0, 40.03], [4.02, 8.0, 38.01], [2.01, 5.98, 37.75], [4.02, 8.0, 35.17], [2.01, 5.98, 34.91], [2.01, 5.99, 32.91], [2.01, 8.0, 32.1], [4.02, 5.99, 32.1], [4.0, 8.01, 31.29], [3.95, 8.05, 29.26], [2.01, 5.94, 28.97], [0.01, 3.96, 52.76], [6.02, 1.94, 52.3], [6.03, 1.94, 50.3], [6.03, 3.96, 49.51], [0.0, 1.94, 49.49], [0.0, 3.96, 48.73], [0.0, 3.96, 46.72], [6.03, 1.94, 46.46], [0.0, 3.96, 43.88], [6.03, 1.94, 43.62], [6.03, 1.94, 41.6], [6.03, 3.96, 40.82], [0.0, 1.94, 40.81], [0.0, 3.96, 40.03], [0.0, 3.96, 38.01], [6.03, 1.94, 37.75], [0.0, 3.96, 35.17], [6.03, 1.94, 34.91], [6.03, 1.93, 32.9], [6.03, 3.96, 32.12], [0.0, 1.93, 32.11], [0.02, 3.96, 31.35], [0.07, 3.94, 29.36], [6.03, 1.99, 29.1], [4.02, 3.96, 52.76], [2.01, 1.94, 52.3], [2.01, 1.94, 50.3], [2.01, 3.96, 49.51], [4.02, 1.94, 49.49], [4.02, 3.96, 48.73], [4.02, 3.96, 46.72], [2.01, 1.94, 46.46], [4.02, 3.96, 43.88], [2.01, 1.94, 43.62], [2.01, 1.94, 41.6], [2.01, 3.96, 40.82], [4.02, 1.94, 40.81], [4.02, 3.96, 40.03], [4.02, 3.96, 38.01], [2.01, 1.94, 37.75], [4.02, 3.96, 35.17], [2.01, 1.94, 34.91], [2.01, 1.93, 32.91], [2.01, 3.96, 32.2], [4.02, 1.93, 32.11], [4.0, 3.96, 31.35], [3.95, 3.94, 29.36], [2.01, 2.01, 28.98]], "largest_force_eV_per_A": 0.021}, "notes_on_the_results": {"warnings": ["PrScO₃'s bare levels, and so the dipole, are those of its partly filled plane, and may be far from a real surface's. So may the line-up, where the crystals hardly bond.", "Alone, the slab of BaZrN₂ has states deep in its gap, as a face that isn't fully reconstructed does. Its bare levels, the dipole and the work may therefore be far from a real surface's, and so may the line-up where the crystals hardly bond."]}, "run_times": ["structure search with the learned potential PET-MAD and D3 (196 atoms): 394 s on 16 vCPUs (AMD EPYC).", "r²SCAN+rVV10 potentials and edges of a bulk crystal in our DFT code, 2 runs (8 to 20 atoms): 4 to 6 s each on 16 vCPUs (AMD EPYC).", "HSE06 band edges of a bulk crystal in our DFT code (20 atoms): 122 s on 60 vCPUs (AMD EPYC).", "HSE06 band edges of a bulk crystal in our DFT code (8 atoms): 23 s on 16 vCPUs (AMD EPYC).", "r²SCAN+rVV10 relaxation of a slab in our DFT code, 7 runs (96 to 196 atoms): 104 to 882 s each on 16 vCPUs (AMD EPYC, Intel Xeon).", "r²SCAN+rVV10 single point of a slab in our DFT code, 3 runs (196 atoms): 259 to 330 s each on 60 vCPUs (Intel Xeon).", "r²SCAN+rVV10 single point of a slab in our DFT code, 4 runs (96 to 100 atoms): 120 to 154 s each on 16 vCPUs (Intel Xeon)."]}